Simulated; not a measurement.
{"formula": "La3MgAlSe7", "space_group": "P6_3", "property": "lattice thermal conductivity", "of": {"temperature_K": 300}, "method": {"name": "the phonons' Boltzmann equation with three-phonon, four-phonon and isotope scattering, and wave-like tunnelling between branches, on forces from r²SCAN+rVV10", "program": "The DFT code, phono3py 4.13 and FourPhonon 1.3, with our own scripts for the force constants", "known_error": "In our test of r²SCAN near 300 K on 44 crystals that are bonded in three dimensions, it lay typically 13% above single crystals' measured values and 50% above polycrystals', and one in ten was off by a factor of 2."}, "notes": ["The crystal is taken as perfectly ordered, and any mixing of its elements on one kind of site, as in a solid solution, would usually lower the conductivity, and greatly if their masses differ widely.", "The conductivity is a mean over directions, for the perfect lattice as it is at 0 K, whether or not that survives to this temperature.", "The force constants were fitted to the forces in 58 randomly displaced supercells, with Born charges found by perturbation theory with r²SCAN.", "The strongest bonds set the cubic forces' share, which says little of a loosely held atom.", "The carriers' medians are weighted by the heat that each mode carries, and that of the free path needn't be the product of the other two. These medians follow whichever modes still carry the heat, so more scattering can raise them.", "Branches are counted from the lowest at each wavevector.", "The phonons' mesh has 225 wavevectors, and a listed mode's share of the heat is that of all its equivalent wavevectors together. The modes nearest Γ also stand for the longer waves that the mesh misses, so their shares, and those of the lowest frequencies, depend on the mesh.", "Tunnelling between branches is in the conductivity, and is left out of the shares of the heat and of the medians.", "An element's sites are numbered in the order in which the structure lists them.", "Wavevectors q are in the reciprocal axes of the conventional cell.", "The remaining notes are on the crystal's structure and ground state.", "The gap in r²SCAN+rVV10 is typically 20 to 30% too narrow, by our tests."], "values": {"conductivity_W_per_m_K": 1.5, "conductivity_by_axis_W_per_m_K": {"a": 1.2, "b": 1.2, "c": 2.0}, "isotopically_pure_conductivity_W_per_m_K": 1.5, "conductivity_in_100_nm_grains_W_per_m_K": 1.1, "conductivity_by_axis_within_one_100_nm_grain_W_per_m_K": {"a": 0.85, "b": 0.85, "c": 1.5}, "frequency_below_which_heat_is_carried_in_100_nm_grains_cm-1": {"50%": 37, "90%": 121}, "percent_of_heat_by_the_lowest_three_branches_in_100_nm_grains": 62, "lattice_thermal_diffusivity_mm2_per_s": 0.97, "isochoric_heat_capacity_MJ_per_m3_K": 1.52, "heat_carriers": {"median_free_path_nm": 39, "median_speed_km_per_s": 2.1, "median_lifetime_ps": 15, "percent_of_heat_capacity_that_carries_half_the_heat": 0.48}, "frequency_below_which_heat_is_carried_cm-1": {"50%": 31, "90%": 91}, "percent_of_heat_by_frequency_cm-1": {"0 to 20": 21, "20 to 40": 47, "40 to 60": 12, "60 to 80": 7, "80 to 100": 3, "100 to 120": 2, "120 to 140": 2, "140 to 160": 1, "over 160": 4}, "percent_of_heat_by_branch": {"1": 26, "2": 24, "3": 23, "4": 3, "5": 2, "6": 2, "7 to 72": 20}, "modes_that_carry_the_most_heat": [{"branch": 3, "at": "q = (1/5, 0, 1/9)", "equivalent_wavevectors": 12, "frequency_cm-1": 38, "speed_km_per_s": 3.5, "lifetime_ps": 15, "percent_of_heat": 7.9}, {"branch": 3, "at": "q = (1/5, 0, 0)", "equivalent_wavevectors": 6, "frequency_cm-1": 29, "speed_km_per_s": 3.4, "lifetime_ps": 20, "percent_of_heat": 6.3}, {"branch": 3, "at": "q = (0, 0, 1/9)", "equivalent_wavevectors": 2, "frequency_cm-1": 21, "speed_km_per_s": 3.6, "lifetime_ps": 65, "percent_of_heat": 6.0}, {"branch": 1, "at": "q = (1/5, 0, 0)", "equivalent_wavevectors": 6, "frequency_cm-1": 17, "speed_km_per_s": 2.2, "lifetime_ps": 43, "percent_of_heat": 5.7}, {"branch": 2, "at": "q = (1/5, 0, 1/9)", "equivalent_wavevectors": 12, "frequency_cm-1": 22, "speed_km_per_s": 2.2, "lifetime_ps": 26, "percent_of_heat": 5.5}, {"branch": 2, "at": "q = (1/5, 0, 0)", "equivalent_wavevectors": 6, "frequency_cm-1": 18, "speed_km_per_s": 2.4, "lifetime_ps": 36, "percent_of_heat": 5.5}, {"branch": 1, "at": "q = (1/5, 0, 1/9)", "equivalent_wavevectors": 12, "frequency_cm-1": 17, "speed_km_per_s": 1.9, "lifetime_ps": 35, "percent_of_heat": 5.2}, {"branch": 1, "at": "q = (1/5, 0, 2/9)", "equivalent_wavevectors": 12, "frequency_cm-1": 27, "speed_km_per_s": 2.2, "lifetime_ps": 20, "percent_of_heat": 3.1}], "heat_capacity_weighted_anharmonic_linewidth_percent_of_frequency": 1.8, "cubic_forces_at_classical_thermal_displacements_percent_of_harmonic": 18, "four_phonon_percent_of_heat_carrying_phonons_scattering": 5, "tunnelling_percent_of_conductivity": 11}, "structure": {"cell": {"a": 10.569, "c": 6.402}, "sites": [["La", "6c", 0.1482, 0.3764, 0], ["Mg", "2a", 0, 0, 0.2935], ["Al", "2b", "1/3", "2/3", 0.4159], ["Se", "2b", "1/3", "2/3", 0.7833], ["Se", "6c", 0.0945, 0.5738, 0.2728], ["Se", "6c", 0.0965, 0.2405, 0.5509]], "relaxed_in": "r²SCAN+rVV10", "starting_structure": "a guess, made by putting other elements into another crystal's structure, and relaxing or resizing it with learned potentials"}, "ground_state": {"method": "r²SCAN+rVV10", "program": "dft", "energy_above_hull_meV_per_atom": 0, "magnetic_order": "none"}, "notes_on_the_results": {"notes": ["The conductivity would be 5% higher without four-phonon scattering, and unchanged in the relaxation-time approximation.", "Our own correction for the longest sound waves, which phono3py's mesh samples poorly, gives 16% of the conductivity.", "The grains' walls are taken to scatter every phonon. The conductivity in grains includes 0.16 W/(m K) of tunnelling, which was calculated again with the walls' scattering added to the modes' widths. The values by axis within one grain include tunnelling.", "Tunnelling isn't calculated again for the mean values without four-phonon scattering and with one isotope of each element, but is held at 0.16 W/(m K).", "By the fitted force constants, the lowest optical mode at Γ is 41 cm⁻¹, moving the atoms mostly perpendicular to c, with 64% of its kinetic energy on La and 35% on Se (21% on Se3 and 13% on Se2); and the lowest mode of the waves that double the cell, at M, is 34 cm⁻¹, moving the atoms mostly perpendicular to c, with 54% of its kinetic energy on La and 44% on Se (23% on Se2 and 16% on Se3). Under 40 cm⁻¹ the fit can be off by tens of cm⁻¹, and can hide a weak instability. A mode can be low because its atoms are heavy, so these shares needn't show which atom is held most loosely.", "A separate calculation of its harmonic spectrum, by frozen waves, found no imaginary mode at its own wavevectors."]}, "run_times": {"this_property": ["Drawing of randomly displaced supercells: 1 s on 4 vCPUs (AMD EPYC).", "r²SCAN+rVV10 single point, 62 runs: from 15 s (96 atoms, 2 k-points) to 2.8 min (120 atoms, 2×2×2 k-mesh) on 16 vCPUs, summing to 48 min.", "r²SCAN DFPT permittivity and Born charges with their ground state (24 atoms, 45 k-points, further k-points of its own for the field's response): 26 s on 16 vCPUs (AMD EPYC).", "phono3py and FourPhonon, phonon Boltzmann transport with three-phonon scattering and randomly sampled four-phonon processes, after a fit of force constants to given forces (24 atoms, 225 three-phonon q-points): 3.8 min on 16 vCPUs (AMD EPYC).", "Together these used 14 vCPU-hours."]}}